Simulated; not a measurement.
{"film": "amorphous In–Ga–Zn oxide (In:Ga:Zn = 1:3:2)", "defect": "one added F", "series": "Added F atoms in amorphous In–Ga–Zn oxide (In:Ga:Zn = 1:3:2), from site to site", "method": "Plane-wave PAW DFT in our DFT code, at the one k-point (¼, ¼, ¼) and at the film's own fixed lattice. r²SCAN found the structures, with the middle of a smooth cutoff at 330 eV in the searches and then at 540 eV. HSE06, DD-PBE0 and HISS are single points at those structures, at 510 eV. DD-PBE0 has 1/ε∞ = 0.294 of exact exchange, by the film's calculated ε∞, and HISS is a double range-separated hybrid. An even number of electrons was relaxed without spin, and then tested for a lower magnetic state in r²SCAN, but not in the hybrids. \"HSE06, relaxed\" is no single point, but has each structure converged again in HSE06. At each charge DFT relaxed starting structures about the site. Where a first round of those gave a form of the wanted sort, with an even number of electrons, a learned potential proposed more. The lowest form of that sort was taken, which needn't be the lowest in the cell. Where hops were searched, it then settled, step by step, into any lower minimum that it reaches with its charge kept, either over less than 0.2 eV or, if that minimum is no hop away, by a way no higher than its lowest hop. The film wasn't annealed about it. Only the ion F⁻ was searched, between the film's atoms or in the place of an O that it pushes out. The first starts lay within about 3.5 Å of the chosen O, and were followed wherever they relaxed to. A hop moves the defect by over 1.5 Å, or changes which anions are bonded to each other. It keeps its charge all the way, and in r²SCAN has a barrier back of at least 0.15 eV. Ways on which the charge leaves for a band weren't aimed at, and don't count. A move of under 2.5 Å counts only if the ion both loses a metal and gains one. Changing places with an O was hardly searched. A hop may only cross the void that it's in, and leaving that can take several times as much, so the lowest doesn't show how mobile it is. A hop's barrier is r²SCAN's highest saddle over the start, with no zero-point energy or correction for images. Where it has several, those within 0.1 eV of that one were tested too, and some lower ones, as where its prefactor is large. Its rate adds the waiting time over any of them that lengthens the wait by a quarter or more in some method. An untested one may still be the slowest. A rate is along that one way, and counts no time in any minimum but the start. A hop's end may fall further. A single hop may be undone, so these aren't the activation energies of diffusion. Climbing-image nudged elastic bands (NEBs) ran towards the likeliest neighbouring minima. A saddle was sought at each hump, and any that converged was relaxed down both sides, until saddles, or NEBs with no hump, joined the two ends, or a few rounds had run. The lowest hops found are given, with each sort of end in turn. Rates are from harmonic transition-state theory with quantum modes and no thermal expansion, times Skodje and Truhlar's tunnelling factor for a parabolic barrier. A prefactor is one saddle's rate divided by exp(−barrier/kT), so it includes the zero-point energy, which the barrier leaves out. Every method's rate has r²SCAN's prefactor, in which any other mode within 15 cm⁻¹ of zero counts as 15. The modes are the whole cell's, at the lower cutoff. Structures and charges are r²SCAN's. A way that was still unjoined after a few rounds of NEBs was dropped, unless those put it under every joined hop, in which case more were run. In, Ga and Zn count as bonded to O, F or N within 2.65, 2.35 and 2.5 Å, and to Cl within 0.35 more. Two anions are bonded within 2.1 Å, or 2.3 with Cl. A metal's count of O leaves out an added O₂. Its bond to O is broken or made if it passes that length by 0.15 Å on both sides.", "film's_making": "The film is modelled by 8 cubic, periodic and stoichiometric cells of 168 atoms, with no surface and no hydrogen of their own. A learned potential cooled each from a melt, at 10 K/ps from 1,900 to 700 K, at no pressure. r²SCAN relaxed the cells to zero pressure, though a cube keeps a shear stress of about 1 GPa, and aged them: it put a vacancy (neutral, and +2) or a proton at each O, or a hydride beside each metal atom, relaxed, undid that and relaxed again, and kept any form that was over 0.04 eV lower with no O–O or metal–metal bond. A wider search can still find lower ones. A sputtered or ALD film isn't made so, and its structure may differ.", "known_errors": "At 14 sites of seven such defects in two compositions, r²SCAN's search was repeated with about twice the starts and paths. Two, of F and Cl in an O's place, found lower starts and hadn't ended. Of the others' 14 lowest barriers, eight stayed within 0.05 eV, and six fell, by 3 to 23%, so a lower hop is often missed. Converged again in cells four times as large, in r²SCAN at the lower cutoff, 13 barriers moved by 0.06 eV (root mean square; 4% of their mean), and one of them by about 20%. Another, which moves 26 atoms, didn't converge there. At the same structures, 94 r²SCAN barriers, none of them O₂'s, differed in VASP by 0.05 eV (root mean square; 4% of their mean), and the oxide ion's by 9%. Against the RPA at the same structures, 131 barriers of F, Cl, N₂ and the oxide ion differed by 8% in r²SCAN, 4% in HSE06, 5% in DD-PBE0 and 14% in HISS (root mean squares, over their mean of 1.3 eV). These defects' prefactors weren't tested, and nor was the harmonic approximation.", "lab_check": "We know of no measured barrier or rate that is surely this defect's, so these values are unchecked.", "cell": {"atoms": "In12 Ga36 Zn24 O96", "side_Å": 12.92, "film's_density_g/cm³": 5.48}, "site": "cell 4, site 157, an O that was chosen at random, apart from its cell's others", "charges": [{"charge": "−1", "start": {"it_is": "a fluoride ion", "its_anions": [{"atom": "F", "its_metals_(and_how_many_O_each_has)": "Zn at 2.03 Å (4 O), Ga at 2.03 Å (4 O)", "Bader_charge_e": -0.81}]}, "search": "21 relaxations at neighbouring places, 30 NEBs and 27 saddles, some of which may be the same", "hops": [{"hop": "F moves to another place", "its_move_Å": 3.57, "its_metals": {"kept": "Zn", "lost": "Ga", "gained": "Zn"}, "saddles_on_the_way": 3, "at_the_highest": "a rearrangement on the way", "film's_change": {"furthest_move": "F by 3.57 Å", "move_over_0.5_Å": "1 F, 1 Zn, 3 O and 1 Ga", "bonds_broken": "1 Ga–O and 2 Zn–O", "bonds_made": "1 Ga–O and 1 Zn–O"}, "saddle": {"its_unstable_mode_moves_most": "Zn", "its_anions": [{"atom": "F", "its_metals_(and_how_many_O_each_has)": "Zn at 1.96 Å (3 O), Zn at 2.14 Å (4 O), Ga at 2.27 Å (4 O)", "Bader_charge_e": -0.79}], "atoms_within_3.5_Å_of_the_moving_F_xyz": "F 0.00 0.00 0.00; Zn -1.01 -1.09 -1.28; Zn 1.53 -0.81 1.25; Ga -1.55 -0.58 1.55; O 1.66 -1.80 -0.54; O -1.94 1.22 1.18; O -0.02 -0.88 2.46; O -1.84 0.50 -1.92; O -2.33 -1.57 0.19; Ga -2.79 1.24 -0.49; O 2.65 0.94 1.60; O 0.84 3.03 -1.07; Ga 2.84 -0.91 -1.62; O 3.02 0.91 -1.30", "imaginary_wavenumber_cm⁻¹": 56}, "end": {"it_is": "a fluoride ion", "its_anions": [{"atom": "F", "its_metals_(and_how_many_O_each_has)": "Zn at 1.95 Å (3 O), Zn at 2.03 Å (4 O)", "Bader_charge_e": -0.79}]}, "end_over_the_start_eV": {"r²SCAN": 0.74, "HSE06": 0.83, "DD-PBE0": 0.86, "HISS": 0.9, "HSE06, relaxed": 0.84}, "barrier_eV": {"r²SCAN": 1.16, "HSE06": 1.24, "DD-PBE0": 1.28, "HISS": 1.4, "HSE06, relaxed": 1.25}, "barrier's_range_across_methods": {"eV": 0.23, "percent_of_their_mean": 19}, "repeats": [{"method": "r²SCAN in VASP 6.6.1, with its usual PAW potentials (In_d, Ga_d, Zn, O and F), at 600 eV and at the same k-point and structures. Where a filled level lies within 0.5 eV of the conduction edge, the lower of a singlet and a triplet is taken. A charged cell's PBEsol start warns of BRMIX, as it begins from neutral atoms.", "barrier_eV": 1.11}], "zero-point_change_eV": -0.04, "rates": {"100 °C": {"prefactor_THz": 8.2, "log10_of_the_rate_per_second": {"r²SCAN": -2.8, "HSE06": -3.9, "DD-PBE0": -4.4, "HISS": -6.0, "HSE06, relaxed": -4.0}, "range_in_decades": 3.2}, "250 °C": {"prefactor_THz": 6.9, "log10_of_the_rate_per_second": {"r²SCAN": 1.6, "HSE06": 0.9, "DD-PBE0": 0.5, "HISS": -0.6, "HSE06, relaxed": 0.8}, "range_in_decades": 2.3}, "400 °C": {"prefactor_THz": 6.4, "log10_of_the_rate_per_second": {"r²SCAN": 4.1, "HSE06": 3.5, "DD-PBE0": 3.2, "HISS": 2.3, "HSE06, relaxed": 3.4}, "range_in_decades": 1.8}}}, {"hop": "F moves to another place", "its_move_Å": 2.44, "its_metals": {"kept": "Ga", "lost": "Zn", "gained": "Ga"}, "saddles_on_the_way": 3, "at_the_highest": "a rearrangement on the way", "film's_change": {"furthest_move": "F by 2.44 Å", "move_over_0.5_Å": "1 F and 3 O", "bonds_broken": "2 Ga–O and 2 Zn–O", "bonds_made": "2 Ga–O and 1 Zn–O"}, "saddle": {"its_unstable_mode_moves_most": "O", "its_anions": [{"atom": "F", "its_metals_(and_how_many_O_each_has)": "Ga at 1.96 Å (4 O), Zn at 2.11 Å (4 O)", "Bader_charge_e": -0.8}], "moving_O's_metals": "Ga at 1.79 Å (4 O), Ga at 1.85 Å (4 O)", "atoms_within_3.5_Å_of_the_moving_O_xyz": "O 0.00 0.00 0.00; Ga 1.65 0.26 0.63; Ga -1.48 -0.96 -0.58; O -2.17 0.82 -0.92; Zn -1.84 1.62 0.81; Zn -0.67 1.77 -1.85; F -0.62 -2.71 -0.39; O 2.69 1.37 -0.44; O 0.21 3.02 -0.57; O 2.53 -1.25 1.29; O 1.92 1.12 2.29; O -2.69 -1.59 0.69; O 2.23 -0.57 -2.43", "imaginary_wavenumber_cm⁻¹": 87}, "end": {"it_is": "a fluoride ion", "its_anions": [{"atom": "F", "its_metals_(and_how_many_O_each_has)": "Ga at 1.91 Å (4 O), Ga at 1.97 Å (4 O)", "Bader_charge_e": -0.81}]}, "end_over_the_start_eV": {"r²SCAN": 0.96, "HSE06": 0.99, "DD-PBE0": 1.0, "HISS": 1.06, "HSE06, relaxed": 0.99}, "barrier_eV": {"r²SCAN": 1.22, "HSE06": 1.25, "DD-PBE0": 1.27, "HISS": 1.32, "HSE06, relaxed": 1.25}, "barrier's_range_across_methods": {"eV": 0.1, "percent_of_their_mean": 8}, "zero-point_change_eV": -0.02, "rates": {"100 °C": {"prefactor_THz": 12.0, "log10_of_the_rate_per_second": {"r²SCAN": -3.4, "HSE06": -3.7, "DD-PBE0": -4.0, "HISS": -4.7, "HSE06, relaxed": -3.9}, "range_in_decades": 1.3}, "250 °C": {"prefactor_THz": 12.0, "log10_of_the_rate_per_second": {"r²SCAN": 1.3, "HSE06": 1.1, "DD-PBE0": 0.9, "HISS": 0.4, "HSE06, relaxed": 1.0}, "range_in_decades": 0.9}, "400 °C": {"prefactor_THz": 12.0, "log10_of_the_rate_per_second": {"r²SCAN": 3.9, "HSE06": 3.7, "DD-PBE0": 3.6, "HISS": 3.2, "HSE06, relaxed": 3.7}, "range_in_decades": 0.7}}}], "barriers_of_the_other_hops_that_were_found,_in_r²SCAN_at_the_lower_cutoff_eV": [1.46, 1.53, 1.74, 1.78, 1.84]}], "note_on_the_runs": "A run of rough relaxations has up to four, with the time of all and the steps of the longest.", "run_times": ["rough r²SCAN relaxations of a search, in our DFT code, 6 runs (169 atoms): 258 to 1,118 s each on 4 vCPUs (AMD EPYC, Intel Xeon).", "rough r²SCAN bands, with their saddles and descents, in our DFT code, 30 runs (169 atoms): 179 to 12,721 s each on 4 vCPUs (AMD EPYC, Intel Xeon).", "r²SCAN saddle search and single point, in our DFT code, 2 runs (169 atoms): 432 to 436 s each on 8 vCPUs (Intel Xeon).", "single points in HSE06, DD-PBE0, HISS, with the search for lower states, in our DFT code, 4 runs (169 atoms): 39 to 48 s each on one H100.", "HSE06 saddle search and single point, in our DFT code, 2 runs (169 atoms): 29 to 30 s each on one H100.", "r²SCAN relaxation and single point, in our DFT code, 2 runs (169 atoms): 378 to 447 s each on 8 vCPUs (Intel Xeon).", "HSE06 relaxation and single point, in our DFT code, 2 runs (169 atoms): 29 to 34 s each on one H100.", "the whole cell's rough r²SCAN force constants, by finite differences, in our DFT code, 3 runs (169 atoms): 215 to 227 s each on one H100."]}